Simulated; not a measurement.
{"material": "Pm-3m Ti₃AlC(100) on Cmc2₁ Ag₂GeS₃(110)", "family": "metals on semiconductors and insulators", "design": {"substrate": "Ag2GeS3", "film": "Ti3AlC", "fit": 1}, "method": "One abrupt interface between two stoichiometric slabs in vacuum, at 0 K, with the film strained to the substrate. Indices are on the axes of each space group's standard setting. Each crystal was relaxed beforehand in r²SCAN+rVV10 in VASP. The learned potential PET-MAD ranked its faces and endings, and with D3 chose the arrangement, and but for magnetic metals and some other magnets set the film's thinning and inner displacements and each slab's far face, which DFT holds as they are. r²SCAN+rVV10 in our DFT code (PAW, 480 eV, dipole correction) relaxed up to 6 Å on each side of the interface, and the same atoms of each slab alone, for up to three pairs of endings. The values are those of the pair with the highest work of separation less the cost of its two cuts, which is the potential's less what the bare slabs gain in DFT. Band edges are those of the unstrained bulk crystals in HSE06, plus any spin–orbit shift from r²SCAN in VASP, lined up by the atoms' potentials in each slab's middle, and followed to the interface along any field there.", "check_against_measurements": {"summary": "The barriers were compared with published measurements on 249 pairs, whatever face was measured and with a pair's two barriers related by its measured gap, and were 0.45 eV off for electrons and 0.53 for holes (root mean square), with the largest misses on wide gaps. Their differences between two substrates under one metal beat predicting none, though for electrons only narrowly without the gaps of over 5 eV, but those between two metals on one substrate didn't: they were 0.44 eV off against 0.38, though 70% of those measured at 0.2 eV or more had the right sign. The works were compared with those of 62 pairs, mostly from liquid drops on ceramics or glass and then raised by 28% (the median by which the solid metals' calculated surface energies exceed their liquids' measured surface tensions), and were 0.76 J/m² too high on average, most of all on nitrides, SiC and diamond, and their differences were worse than predicting none (1.04 against 0.54 J/m²). The dipole is unchecked. Where two metals' barriers were calculated to differ by 0.65 eV or more, the measured difference was typically a third of that, so a ranking of metals is the calculation's, and may not hold in real contacts. The 25 electron barriers that were calculated at 0.6 eV or less, with 1.5 eV or more for holes, were 0.5 eV too low on average. About a fifth of the library was added after this comparison: most of its magnets, ordered alloys and semimetals, every crystal of over 24 atoms, and those with Pr, Nd or a noble gas. Eleven electron barriers with those metals, seven of them Cr's, were then 0.77 eV off, or 0.43 without Cr on BN, which was 2.2 eV too low. Three more were stopped unfinished.", "properties": {"electron barrier": {"bar": "missed, with an error in a change of substrate of 0.63 eV, against a bar of 0.40 and 1.31 for predicting no change", "least_change_taken_as_resolved": "0.65 eV"}, "hole barrier": {"bar": "missed, with an error in a change of substrate of 0.80 eV, against a bar of 0.40 and 1.71 for predicting no change", "least_change_taken_as_resolved": "0.8 eV"}}, "failed": {"a barrier's change between two metals on one substrate": "an error of 0.44 eV, against a bar of 0.40 and 0.38 for predicting no change", "work of separation": "an error in a change of 1.04 J/m², against a bar of 0.45 and 0.54 for predicting no change"}}, "known_limit": "Against measurements of liquid metals on crystals with a gap, this method's works of separation did worse than predicting no change. They are those of ideal, clean faces, and can be many times the measured ones, above all on diamond, SiC and nitrides.", "warnings": ["Nothing tests how far the two crystals would react in time, or whether this interface could be grown. Other faces, endings or oxygen contents can give very different values."], "caution": "Some of these results are doubtful; see the notes after them.", "substrate": {"formula": "Ag2GeS3", "space_group": "Cmc2_1", "lattice_lengths_A": [11.71, 6.995, 6.43], "face": "(110)", "cells_in_the_ending": 1, "outer_planes_before_relaxing": "GeS₂, Ag at 0.3 Å, Ag₂S at 2.1 Å, S at 2.4 Å", "on_the_relaxed_bare_face": "each element's outermost atom lies at a depth of 0.0 Å for S, 0.7 Å for Ge and 0.9 Å for Ag", "hse06_gap_eV": 1.62, "r2scan_rvv10_gap_without_spin_orbit_coupling_eV": 0.92, "spin_orbit_coupling_included": true, "bare_ionisation_energy_eV": 6.31, "bare_electron_affinity_eV": 4.69}, "film": {"formula": "Ti3AlC", "space_group": "Pm-3m", "lattice_lengths_A": [4.163, 4.163, 4.163], "face": "(100)", "cells_in_the_ending": 1, "outer_planes_before_relaxing": "Ti₂C, TiAl at 2.1 Å", "on_the_relaxed_bare_face": "each element's outermost atom lies at a depth of 0.0 Å for C, 0.3 Å for Ti and 2.2 Å for Al", "note": "The lattice lengths are the unstrained crystal's, and the bare levels the strained film's.", "bare_work_function_eV": 4.4}, "fit": "5 cells of Ti₃AlC(100) on 2 of Ag₂GeS₃(110), with [02-1] along [1-12], in 87.7 Å² and 171 atoms; the film is strained by +3.6% and −2.3% in the plane and −0.2% along its normal", "values": {"electron_barrier_eV": 0.26, "hole_barrier_eV": 1.36, "work_of_separation_J_per_m2": 2.92, "shortest_distance_across_A": 2.03, "interface_dipole_eV": -0.55}, "standard_errors": {"electron_barrier_eV": 0.2, "hole_barrier_eV": 0.2, "interface_dipole_eV": 0.2}, "definitions": {"electron_barrier_eV": "The substrate's conduction edge less the Fermi level.", "hole_barrier_eV": "The Fermi level less the substrate's valence edge.", "work_of_separation_J_per_m2": "The energy to part the interface into two relaxed slabs, with the film still strained.", "shortest_distance_across_A": "The shortest distance between an atom of the substrate and one of the film.", "interface_dipole_eV": "How far joining raises the film's levels against the substrate's, from where a common vacuum level puts them.", "standard_errors": "Rough allowances for tied endings, a field in a slab, charge in r²SCAN's bands or a semimetal's gap on the k-mesh. They aren't statistical, and leave out the method's own error."}, "search": ["the learned potential PET-MAD, with D3's dispersion, relaxed 32 placings of 2 pairs of endings, and has a work of separation of 3.11 J/m² for this one", "Ag₂GeS₃ ends, before relaxing and in one cell of its face, in GeS₂, Ag at 0.3 Å, Ag₂S at 2.1 Å, S at 2.4 Å", "Ti₃AlC ends, before relaxing and in one cell of its face, in Ti₂C, TiAl at 2.1 Å"], "other_endings": ["in the same DFT with Ti₃AlC ending in TiAl, Ti₂C at 2.1 Å, which ranks 0.73 J/m² behind: electron barrier 0.42 eV, hole barrier 1.20 eV, dipole −1.39 eV and work of separation 2.18 J/m², with a bare work function of 3.72 eV for Ti₃AlC and Al–S nearest across (its joined cell's furthest atom, of Ge, moved 1.56 Å; less sure, for a rearranged joined cell and the start of a reaction or of mixing)"], "bonding": "shortest distance across 2.03 Å (C–Ge, the film's atom first); contacts within 1.17 times their covalent radii and 0.7 Å of both atoms' shortest: C–Ge 2.3 per nm² at 2.03–2.07 Å, Ti–S 20.5 per nm² at 2.31–2.61 Å, C–Ag 2.3 per nm² at 2.36–2.54 Å, Ti–Ge 2.3 per nm² at 2.68–2.69 Å, Ti–Ag 8.0 per nm² at 2.90–3.07 Å", "structure": {"cell_A": [[6.43, 6.82, 0.0], [-6.43, 6.82, 0.0], [0.0, 0.0, 48.0]], "symbols": "S S Ge Ag S Ag Ag S Ag Ge S S S S Ge Ag S Ag Ag S Ag Ge S S S S Ge Ag S Ag Ag S Ag Ge S S S S Ge Ag S Ag Ag S Ag Ge S S S S Ge Ag S Ag Ag S Ag Ge S S S S Ge Ag S Ag Ag S Ag Ge S S S S Ge Ag S Ag Ag S Ag Ge S S S S Ge Ag S Ag Ag S Ag Ge S S Ti Al Ti Ti C Ti Al Ti Ti C Ti Al Ti Ti C Ti Al Ti Ti C Ti Al Ti Ti C Ti Al Ti Ti C Ti Al Ti Ti C Ti Al Ti Ti C Ti Al Ti Ti C Ti Al Ti Ti C Ti Al Ti Ti C Ti Al Ti Ti C Ti Al Ti Ti C Ti Al Ti Ti C Ti Al Ti Ti C", "substrate_atoms": 96, "positions_from_the_learned_potential_A": [[1.05, 5.34, 6.79], [-2.52, 9.82, 6.91], [2.97, 4.81, 7.52], [-0.18, 10.16, 7.72], [4.0, 6.16, 8.86], [-3.21, 8.61, 9.04], [0.1, 12.78, 9.1], [0.7, 1.65, 9.34], [3.21, 4.99, 10.95], [0.18, 2.71, 11.17], [0.72, 4.82, 11.26], [-2.17, 9.46, 11.27], [1.06, 1.64, 12.98], [3.93, 6.29, 13.02], [-3.03, 8.39, 13.1], [-0.01, 12.98, 13.32], [-2.5, 9.46, 14.92], [3.21, 5.1, 15.1], [-0.01, 9.25, 15.17], [0.72, 4.89, 15.36], [-3.22, 8.19, 16.95], [0.18, 5.96, 17.18], [0.72, 1.24, 17.25], [4.28, 5.89, 17.29], [1.06, 4.87, 18.99], [-2.5, 9.52, 19.03], [3.4, 4.81, 19.1], [-0.01, 9.39, 19.33], [3.93, 5.87, 20.92], [-3.22, 8.33, 21.11], [-0.01, 12.49, 21.18], [0.72, 1.31, 21.36], [3.21, 4.6, 22.96], [0.18, 2.37, 23.18], [0.72, 4.47, 23.26], [-2.15, 9.12, 23.3], [0.98, 1.31, 25.04], [4.0, 5.95, 25.09], [-3.16, 8.05, 25.03], [0.07, 12.49, 25.48], [-2.57, 9.28, 26.76], [2.58, 4.74, 26.73], [-0.06, 9.45, 26.58], [0.31, 4.84, 27.75], [-3.35, 7.86, 28.52], [0.83, 7.08, 28.7], [-5.66, 7.13, 29.48], [2.26, 4.09, 29.84], [1.05, 12.16, 6.79], [-2.52, 3.0, 6.91], [-3.46, 4.81, 7.52], [-0.18, 3.34, 7.72], [-2.43, 6.16, 8.86], [3.22, 8.61, 9.04], [0.1, 5.96, 9.1], [0.7, 8.47, 9.34], [-3.22, 4.99, 10.95], [0.18, 9.53, 11.17], [0.72, 11.64, 11.26], [-2.17, 2.64, 11.27], [1.06, 8.46, 12.98], [-2.5, 6.29, 13.02], [3.4, 8.39, 13.1], [-0.01, 6.16, 13.32], [3.93, 9.46, 14.92], [-3.22, 5.1, 15.1], [-0.01, 2.43, 15.17], [0.72, 11.71, 15.36], [3.21, 8.19, 16.95], [0.18, 12.78, 17.18], [0.72, 8.06, 17.25], [-2.15, 5.89, 17.29], [1.06, 11.69, 18.99], [-2.5, 2.7, 19.03], [-3.03, 4.81, 19.1], [-0.01, 2.57, 19.33], [-2.5, 5.87, 20.92], [3.21, 8.33, 21.11], [-0.01, 5.67, 21.18], [0.72, 8.13, 21.36], [-3.22, 4.6, 22.96], [0.18, 9.19, 23.18], [0.72, 11.29, 23.26], [-2.15, 2.3, 23.3], [1.09, 8.01, 24.95], [-2.48, 5.99, 25.02], [3.44, 8.06, 25.13], [0.03, 5.65, 25.37], [3.85, 9.31, 26.89], [-3.23, 5.1, 27.19], [-0.64, 2.54, 28.5], [0.82, 11.48, 27.62], [3.23, 8.15, 29.07], [4.31, 5.75, 28.86], [-0.57, 9.39, 29.59], [-2.14, 5.47, 29.57], [0.72, 6.87, 41.21], [-0.57, 9.61, 41.12], [1.36, 8.92, 39.18], [-1.21, 7.56, 39.2], [0.72, 6.88, 39.21], [0.72, 6.87, 37.13], [-0.57, 9.61, 37.13], [1.36, 8.91, 35.04], [-1.22, 7.49, 35.13], [0.72, 6.86, 35.04], [0.61, 6.76, 32.95], [-0.57, 9.5, 33.17], [1.26, 8.99, 31.13], [-1.26, 7.41, 30.77], [0.74, 6.81, 30.81], [4.58, 5.51, 41.21], [3.29, 8.24, 41.12], [5.22, 7.56, 39.18], [2.65, 6.19, 39.2], [4.57, 5.51, 39.21], [4.58, 5.51, 37.13], [3.29, 8.24, 37.13], [5.21, 7.57, 35.05], [2.65, 6.17, 34.98], [4.58, 5.51, 35.04], [4.79, 5.42, 32.97], [3.29, 8.24, 32.99], [5.31, 7.56, 31.03], [2.71, 6.18, 31.06], [4.77, 5.48, 30.87], [-0.57, 2.78, 41.21], [-1.85, 5.51, 41.12], [0.08, 4.83, 39.18], [-2.5, 3.47, 39.2], [-0.57, 2.78, 39.21], [-0.57, 2.78, 37.13], [-1.85, 5.52, 37.13], [0.07, 4.83, 35.11], [-2.51, 3.47, 35.02], [-0.57, 2.79, 35.06], [-0.51, 2.9, 33.0], [-1.91, 5.49, 33.04], [0.07, 4.79, 30.45], [-2.59, 3.51, 30.98], [-0.62, 2.83, 30.9], [-3.14, 8.24, 41.21], [2.0, 4.15, 41.12], [-2.5, 10.28, 39.18], [1.36, 2.1, 39.2], [-3.14, 8.24, 39.21], [-3.14, 8.24, 37.13], [2.0, 4.15, 37.13], [-2.44, 10.27, 35.1], [1.38, 2.17, 35.1], [-3.14, 8.24, 35.1], [-3.09, 8.18, 33.07], [2.04, 4.16, 33.06], [-2.29, 10.2, 31.04], [1.4, 2.17, 30.95], [-3.12, 8.22, 31.02], [2.0, 10.97, 41.21], [-5.71, 6.88, 41.12], [-3.78, 6.19, 39.18], [0.07, 11.65, 39.2], [2.0, 10.97, 39.21], [2.01, 10.97, 37.13], [-5.71, 6.88, 37.13], [-3.82, 6.2, 35.13], [0.07, 11.67, 35.18], [1.99, 10.97, 35.06], [1.81, 11.1, 33.02], [-5.7, 7.0, 33.13], [-3.95, 6.24, 31.0], [0.18, 11.63, 29.95], [1.85, 11.01, 30.96]], "relaxed_positions_A": [[1.05, 5.34, 6.79], [-2.52, 9.82, 6.91], [2.97, 4.81, 7.52], [-0.18, 10.16, 7.72], [4.0, 6.16, 8.86], [-3.21, 8.61, 9.04], [0.1, 12.78, 9.1], [0.7, 1.65, 9.34], [3.21, 4.99, 10.95], [0.18, 2.71, 11.17], [0.72, 4.82, 11.26], [-2.17, 9.46, 11.27], [1.06, 1.64, 12.98], [3.93, 6.29, 13.02], [-3.03, 8.39, 13.1], [-0.01, 12.98, 13.32], [-2.5, 9.46, 14.92], [3.21, 5.1, 15.1], [-0.01, 9.25, 15.17], [0.72, 4.89, 15.36], [-3.22, 8.19, 16.95], [0.18, 5.96, 17.18], [0.72, 1.24, 17.25], [4.28, 5.89, 17.29], [1.06, 4.87, 18.99], [-2.5, 9.52, 19.03], [3.4, 4.81, 19.1], [-0.01, 9.39, 19.33], [3.93, 5.87, 20.92], [-3.22, 8.33, 21.11], [-0.01, 12.49, 21.18], [0.72, 1.31, 21.36], [3.21, 4.6, 22.96], [0.18, 2.37, 23.18], [0.72, 4.47, 23.26], [-2.15, 9.12, 23.3], [0.99, 1.35, 25.05], [3.98, 5.93, 25.07], [-3.14, 8.06, 25.04], [0.05, 12.57, 25.46], [-2.55, 9.27, 26.78], [2.59, 4.77, 26.77], [-0.05, 9.42, 26.58], [0.32, 4.83, 27.8], [-3.36, 7.85, 28.56], [0.82, 7.1, 28.78], [-5.66, 7.14, 29.45], [2.26, 4.06, 29.86], [1.05, 12.16, 6.79], [-2.52, 3.0, 6.91], [-3.46, 4.81, 7.52], [-0.18, 3.34, 7.72], [-2.43, 6.16, 8.86], [3.22, 8.61, 9.04], [0.1, 5.96, 9.1], [0.7, 8.47, 9.34], [-3.22, 4.99, 10.95], [0.18, 9.53, 11.17], [0.72, 11.64, 11.26], [-2.17, 2.64, 11.27], [1.06, 8.46, 12.98], [-2.5, 6.29, 13.02], [3.4, 8.39, 13.1], [-0.01, 6.16, 13.32], [3.93, 9.46, 14.92], [-3.22, 5.1, 15.1], [-0.01, 2.43, 15.17], [0.72, 11.71, 15.36], [3.21, 8.19, 16.95], [0.18, 12.78, 17.18], [0.72, 8.06, 17.25], [-2.15, 5.89, 17.29], [1.06, 11.69, 18.99], [-2.5, 2.7, 19.03], [-3.03, 4.81, 19.1], [-0.01, 2.57, 19.33], [-2.5, 5.87, 20.92], [3.21, 8.33, 21.11], [-0.01, 5.67, 21.18], [0.72, 8.13, 21.36], [-3.22, 4.6, 22.96], [0.18, 9.19, 23.18], [0.72, 11.29, 23.26], [-2.15, 2.3, 23.3], [1.08, 7.98, 24.92], [-2.48, 5.99, 25.0], [3.43, 8.05, 25.13], [0.02, 5.61, 25.41], [3.89, 9.27, 26.88], [-3.13, 5.06, 27.21], [-0.67, 2.53, 28.57], [0.87, 11.48, 27.52], [3.19, 8.19, 29.1], [4.28, 5.8, 28.95], [-0.58, 9.37, 29.61], [-2.17, 5.46, 29.59], [0.72, 6.87, 41.27], [-0.56, 9.6, 41.18], [1.37, 8.92, 39.23], [-1.21, 7.55, 39.26], [0.72, 6.87, 39.26], [0.72, 6.87, 37.19], [-0.57, 9.6, 37.18], [1.37, 8.89, 35.08], [-1.22, 7.5, 35.18], [0.72, 6.86, 35.08], [0.58, 6.75, 32.96], [-0.55, 9.52, 33.22], [1.25, 9.0, 31.15], [-1.28, 7.4, 30.77], [0.73, 6.77, 30.82], [4.58, 5.5, 41.27], [3.29, 8.24, 41.18], [5.22, 7.55, 39.23], [2.65, 6.19, 39.26], [4.58, 5.51, 39.26], [4.58, 5.51, 37.19], [3.29, 8.24, 37.18], [5.21, 7.57, 35.08], [2.65, 6.18, 35.01], [4.58, 5.51, 35.08], [4.78, 5.38, 32.99], [3.29, 8.25, 33.03], [5.34, 7.57, 31.08], [2.71, 6.15, 31.12], [4.81, 5.47, 30.88], [-0.57, 2.78, 41.27], [-1.85, 5.51, 41.18], [0.08, 4.82, 39.23], [-2.5, 3.46, 39.26], [-0.57, 2.78, 39.26], [-0.56, 2.78, 37.19], [-1.85, 5.51, 37.18], [0.06, 4.83, 35.14], [-2.5, 3.46, 35.09], [-0.57, 2.79, 35.11], [-0.53, 2.93, 33.03], [-1.91, 5.49, 33.1], [0.07, 4.76, 30.4], [-2.6, 3.52, 30.98], [-0.62, 2.84, 30.91], [-3.14, 8.23, 41.27], [2.01, 4.15, 41.18], [-2.49, 10.28, 39.23], [1.36, 2.1, 39.26], [-3.14, 8.24, 39.26], [-3.14, 8.23, 37.19], [2.01, 4.15, 37.18], [-2.46, 10.27, 35.15], [1.38, 2.15, 35.14], [-3.14, 8.24, 35.15], [-3.07, 8.19, 33.1], [2.05, 4.14, 33.11], [-2.29, 10.21, 31.03], [1.39, 2.17, 30.98], [-3.13, 8.2, 31.06], [2.01, 10.96, 41.27], [-5.71, 6.87, 41.18], [-3.78, 6.19, 39.23], [0.08, 11.64, 39.26], [2.0, 10.96, 39.26], [2.01, 10.96, 37.19], [-5.71, 6.88, 37.18], [-3.79, 6.2, 35.16], [0.08, 11.67, 35.18], [2.0, 10.95, 35.11], [1.87, 11.09, 33.05], [-5.71, 6.98, 33.18], [-4.0, 6.22, 31.0], [0.18, 11.6, 29.8], [1.78, 11.04, 30.96]], "largest_force_eV_per_A": 0.07}, "notes_on_the_results": {"warnings": ["The Fermi level has reached r²SCAN's own conduction band, whose carriers hold it back, so the barriers are less sure. The edges are read just behind the relaxed atoms.", "The joined cell has rearranged, moving an atom of S in Ag₂GeS₃ by 2.6 Å, and another search could end elsewhere.", "The crystals have begun to react or mix, and the values include that. These atoms have lost at least half of their shortest bonds to their own crystal, and are bonded to the other: 2 S of Ag₂GeS₃ (from Ge to Ti), 1 S of Ag₂GeS₃ (from Ag to Ti), 1 Ag of Ag₂GeS₃ (from S to Ti) and 1 Ge of Ag₂GeS₃ (from S to C)."]}, "run_times": ["structure search with the learned potential PET-MAD and D3 (171 atoms): 522 s on 16 vCPUs (AMD EPYC).", "r²SCAN+rVV10 potentials and edges of a bulk crystal in our DFT code (12 atoms): 7 s on 16 vCPUs (AMD EPYC).", "HSE06 band edges of a bulk crystal in our DFT code (12 atoms): 14 s on 16 vCPUs (AMD EPYC).", "r²SCAN+rVV10 relaxation of a slab in our DFT code, 5 runs (75 to 171 atoms): 65 to 625 s each on 16 vCPUs (AMD EPYC, Intel Xeon).", "r²SCAN+rVV10 single point of a slab in our DFT code, 2 runs (171 atoms): 239 to 502 s each on 60 vCPUs (Intel Xeon).", "r²SCAN+rVV10 single point of a slab in our DFT code, 3 runs (75 to 96 atoms): 72 to 152 s each on 16 vCPUs (AMD EPYC)."]}